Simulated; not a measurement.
{"property": "segregation of a dopant, solute or vacancy to a planar fault", "host": "W", "host_structure": "bcc", "fault": "top of the slip by 1/2[1 -1 1] on (1 1 0)", "guest": "Rh on a site of W", "series": ["Guests on sites of W at the top of the slip by 1/2[1 -1 1] on (1 1 0) in bcc W"], "definition": "A segregation energy is that of the cell with the guest at a site, less that with it at the reference, 10.2 Å from the fault's middle. A negative one means that the fault binds the guest. The crystal has slipped by 0.50 of the vector, where its energy is highest, so a negative one lowers the barrier to slip.", "method": "r²SCAN, with plane waves and PAW, in a fixed periodic cell of 120 sites, in which the faults lie 23 Å apart and the guest 9.0 Å from its images. The learned potential PET-MAD, which knows no charge, relaxed 15 starts, with the guest or its neighbours pushed off each site. r²SCAN relaxed every atom, from each ideal site, keeping each start's symmetry, with each atomic plane's centre held sideways. The plane waves faded out smoothly about a cutoff of 450 eV, with Gaussian smearing of 0.2 eV, and energies are taken to zero width. It was relaxed on 4×3×1 k-points, and its energy is on 7×6×2 (generalised). The DFT code's search for lower electronic states ran on each final structure, on the coarser mesh, and included magnetic ones. PBEsol and RPBE repeated the main sites as single points on r²SCAN's structures, at 360 and 360 eV. The structures were scaled by 0.995 for PBEsol and 1.009 for RPBE, which brings the pure host to that functional's own volume. There is no spin–orbit coupling, and no vibration or temperature. Neighbours are listed out to 3.35 Å, or to 1.22 times the nearest one's distance if that is more.", "known_errors": "These segregation energies haven't been checked against measurements. Wider or longer cells, or denser k-meshes, moved the energies of ten substitutional solutes in nonmagnetic elemental metals by 0.005 eV (5%) on average, and at most by 0.02. Larger cells weren't tried in compounds. A search with three times the starts and no symmetry changed one of 13 cases drawn at random, none of them an interstitial, by over 0.01 eV. That was Ni in TiN, by 0.06, which can leave its site in several directions. A metal's expansion is an estimate, corrected by the finer mesh's stress and a guessed stiffness, and can differ by 0.05 Å from its relaxed structure's.", "segregation_energy_on_the_site_nearest_the_fault's_middle_eV": {"r2SCAN": -1.079, "PBEsol": -1.012, "RPBE": -0.987}, "agreement": "The methods agree on the sign. They span 0.092, or 9% of their mean size.", "sites": [{"height_ang": -1.22, "segregation_energy_eV": {"r2SCAN": -1.079, "PBEsol": -1.012, "RPBE": -0.987}, "r2SCAN": {"without_the_guest": {"neighbours_ang": "6 W at 2.744, 2 W at 2.796, 4 W at 3.169", "bader_charge_e": 0.0}, "neighbours_ang": "2 W at 2.670, 3 W at 2.769, 1 W at 2.773, 2 W at 2.829, 2 W at 3.064, 2 W at 3.112", "move_off_the_site_ang": 0.11, "bader_charge_e": -0.86, "segregation_on_the_coarser_mesh_eV": -1.077}}, {"height_ang": -3.46, "segregation_energy_eV": {"r2SCAN": -0.342, "PBEsol": -0.3, "RPBE": -0.301}, "r2SCAN": {"without_the_guest": {"neighbours_ang": "2 W at 2.738, 6 W at 2.744, 2 W at 3.164, 4 W at 3.169", "bader_charge_e": 0.0}, "neighbours_ang": "3 W at 2.765, 1 W at 2.768, 4 W at 2.774, 2 W at 3.101, 2 W at 3.130, 2 W at 3.143", "move_off_the_site_ang": 0.02, "bader_charge_e": -0.85, "segregation_on_the_coarser_mesh_eV": -0.33}}, {"height_ang": -5.69, "segregation_energy_eV": {"r2SCAN": -0.008}, "r2SCAN": {"without_the_guest": {"neighbours_ang": "2 W at 2.738, 6 W at 2.744, 4 W at 3.166, 2 W at 3.169", "bader_charge_e": 0.0}, "neighbours_ang": "2 W at 2.758, 4 W at 2.766, 2 W at 2.771, 2 W at 3.119, 3 W at 3.135, 1 W at 3.137", "move_off_the_site_ang": 0.01, "bader_charge_e": -0.85, "segregation_on_the_coarser_mesh_eV": 0.006}}, {"height_ang": -7.93, "segregation_energy_eV": {"r2SCAN": 0.017}, "r2SCAN": {"without_the_guest": {"neighbours_ang": "8 W at 2.745, 6 W at 3.169", "bader_charge_e": 0.0}, "neighbours_ang": "8 W at 2.767, 6 W at 3.131", "move_off_the_site_ang": 0.0, "bader_charge_e": -0.85, "segregation_on_the_coarser_mesh_eV": 0.047}}, {"height_ang": -10.18, "role": "the reference", "stands_at_eV": 0.0, "r2SCAN": {"without_the_guest": {"neighbours_ang": "8 W at 2.744, 6 W at 3.169", "bader_charge_e": 0.0}, "neighbours_ang": "6 W at 2.766, 2 W at 2.770, 4 W at 3.129, 2 W at 3.133", "move_off_the_site_ang": 0.0, "bader_charge_e": -0.85}}], "change_in_the_fault's_energy_for_each_percent_of_those_sites_mJ_per_m2": {"about": "It's an estimate for dilute guests spread at random, with no segregation. One part sums the energies on the 6 atomic planes of W nearest the fault, and is uncertain by about 2.3, from the reference alone. The other is from the clean fault's energies in the DFT code under biaxial strains of ±2%, as each per cent changes the lattice by −0.032%, taken as alike along all axes.", "r2SCAN": -65.1, "its_parts": {"from_the_sites": -64.5, "from_the_lattice": -0.6}}, "relaxation_volume_at_the_reference_from_the_cell's_pressure_r2SCAN_ang3": -1.6, "clean_fault_r2SCAN": {"energy_mJ_per_m2": 1942, "expansion_along_the_normal_ang": 0.18, "volume_for_each_site_ang3": 16.04}, "perfect_crystal_r2SCAN": {"space_group": "Im-3m (229)", "unstrained_cell_to_which_the_indices_refer": {"a_ang": 3.169, "b_ang": 3.169, "c_ang": 3.169, "alpha": 90.0, "beta": 90.0, "gamma": 90.0}, "bulk_modulus_at_fixed_shape_and_sites_GPa": 319}, "structures_r2SCAN": {"about": "The atoms are those nearest the guest, in Å from it, with z along the fault's normal.", "cell_ang": [[7.318, -5.175, 0.0], [1.83, 10.35, 0.0], [0.457, -1.294, 22.59]], "at_a_height_of_-1.22_ang": ["Rh 0.000 0.000 0.000", "W 0.929 1.302 -2.137", "W -0.925 -1.305 -2.138", "W -0.921 2.607 0.128", "W -2.767 0.006 0.126", "W 2.768 -0.009 0.132", "W 0.925 -2.611 0.126", "W -1.366 0.013 2.474", "W 1.368 -0.015 2.478", "W -1.809 1.281 -2.115", "W 1.812 -1.283 -2.114", "W -1.793 -2.540 0.108", "W 1.798 2.540 0.109", "W 0.476 2.608 2.563", "W -0.473 -2.611 2.561", "W -2.273 2.567 2.536", "W 2.280 -2.570 2.531", "W 0.002 -0.001 -4.362", "W 0.001 3.875 -2.126", "W 0.003 -3.877 -2.127", "W -3.655 -1.292 -2.128", "W 3.657 1.290 -2.128", "W 3.662 -2.586 0.090", "W -3.201 -2.592 2.534", "W 3.205 2.591 2.533", "W 4.116 0.004 2.550", "W 0.458 -1.286 4.758", "W -0.454 1.284 4.759"], "at_the_reference": ["Rh 0.000 0.000 0.000", "W -0.924 2.606 0.001", "W 0.922 1.305 -2.256", "W -0.925 -1.307 -2.255", "W 2.766 -0.002 0.002", "W 0.921 -2.608 0.001", "W 0.921 1.305 2.262", "W -0.925 -1.306 2.261", "W -2.770 0.002 0.001", "W 1.806 -1.278 -2.210", "W -1.809 1.277 -2.210", "W 1.806 2.555 0.001", "W -1.809 -2.555 0.001", "W 1.807 -1.279 2.217", "W -1.810 1.278 2.216", "W -0.002 0.000 -4.475", "W 3.655 1.291 -2.235", "W -0.002 3.878 -2.235", "W -0.001 -3.878 -2.235", "W -0.001 0.000 4.477", "W -3.658 -1.292 -2.235", "W 3.655 1.292 2.241", "W -0.002 3.877 2.241", "W -0.001 -3.878 2.241", "W -3.658 -1.292 2.241", "W 3.658 -2.588 0.001"]}, "run_times": ["r²SCAN relaxation of the perfect crystal, in the DFT code (1 atoms): 11 s on 8 vCPUs (AMD EPYC).", "r²SCAN single points of the perfect crystal, in the DFT code (10 atoms): 65 s on 8 vCPUs (AMD EPYC).", "r²SCAN relaxations and single points along a slip, in the DFT code (10 atoms): 634 s on 16 vCPUs (AMD EPYC).", "a search of a guest's sites and forms on the learned potential PET-MAD (120 atoms): 47 s on 16 vCPUs (AMD EPYC).", "r²SCAN runs of the wide cell without a guest, in the DFT code, 2 runs (120 atoms): 513 to 864 s each on 16 vCPUs (AMD EPYC, Intel Xeon).", "r²SCAN relaxation and single point of a guest at one site, in the DFT code, 5 runs (120 atoms): 1,706 to 3,440 s each on 16 vCPUs (AMD EPYC, Intel Xeon).", "PBEsol search for the perfect crystal's volume, in the DFT code (1 atoms): 5 s on 8 vCPUs (AMD EPYC).", "PBEsol single points on r²SCAN's structures, in the DFT code, 3 runs (120 atoms): 829 to 1,080 s each on 16 vCPUs (AMD EPYC 9755, Intel Xeon 6975P-C).", "RPBE search for the perfect crystal's volume, in the DFT code (1 atoms): 5 s on 8 vCPUs (AMD EPYC).", "RPBE single points on r²SCAN's structures, in the DFT code, 3 runs (120 atoms): 646 to 1,320 s each on 16 vCPUs (AMD EPYC, Intel Xeon, Intel Xeon 6975P-C)."]}